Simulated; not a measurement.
{"series": "Pairs of Zn on a site of Ga with a defect on a site of Ga in wurtzite GaN, at the charge -2", "what_changes": "the partner", "about": "These values are gathered from the members' own records, and the series may have further members that aren't given here. A pair of members is compared in the methods that have both. The methods disagree on it if two put it in opposite orders, each by more than any stated margin, and it's otherwise too close to tell if one is within that margin. Signs are counted likewise. A percentage is null where the mean size is within the margin. Agreement between methods doesn't show that they're right.", "quantities": [{"quantity": "the relaxation volume with the Fermi level tied to the valence band's edge, in Å³", "methods_and_checks": ["Plane-wave PAW DFT, from supercells' stresses, with each method on its own lattice. Against measurements, and as a share of their mean size, HSE06 missed the volumes of 12 dopants in Si, Ge, GaAs and diamond by 20% on average, the pressure shifts of 16 levels in Si, Ge, GaAs and InP by 19%, and the traceless dipoles of 6 defects in Si and diamond by 26%, with every clear sign right. Most of those levels' shifts are largely the band's own. No other host was checked, and so no oxide or nitride."], "members": [{"member": "Be on a site of Ga", "note": "In the search this pair lay above its separated parts at every Fermi level, so it isn't bound, and would last only while they can't move.", "HSE06": -4.2, "DD-r²SCAN": -4.1, "r²SCAN": -4.8}, {"member": "Ca on a site of Ga", "note": "In the search this pair lay above its separated parts at every Fermi level, so it isn't bound, and would last only while they can't move.", "HSE06": 13.8, "DD-r²SCAN": 13.6, "r²SCAN": 13.1}, {"member": "Cd on a site of Ga", "note": "In the search this pair lay above its separated parts at every Fermi level, so it isn't bound, and would last only while they can't move.", "HSE06": 11.4, "DD-r²SCAN": 11.1, "r²SCAN": 10.7}, {"member": "Li on a site of Ga", "note": "In the search this pair lay above its separated parts at every Fermi level, so it isn't bound, and would last only while they can't move.", "HSE06": 4.5, "DD-r²SCAN": 4.3, "r²SCAN": 3.2}, {"member": "Mg on a site of Ga", "note": "In the search this pair lay above its separated parts at every Fermi level, so it isn't bound, and would last only while they can't move.", "HSE06": 5.8, "DD-r²SCAN": 5.6, "r²SCAN": 5.1}, {"member": "Zn on a site of Ga", "note": "In the search this pair lay above its separated parts at every Fermi level, so it isn't bound, and would last only while they can't move.", "HSE06": 4.8, "DD-r²SCAN": 4.5, "r²SCAN": 3.9}], "agreement": {"margin": 0.7, "all methods": {"on_each_member's_sign": {"agree": 6, "disagree": 0}, "on_each_pair's_order": {"agree": 14, "disagree": 0, "too_close_to_tell": 1}}, "DD-r²SCAN against HSE06": {"on_each_member's_sign": {"agree": 6, "disagree": 0}, "on_each_pair's_order": {"agree": 14, "disagree": 0, "too_close_to_tell": 1}, "mean_difference": -0.183, "mean_absolute_difference_as_percent_of_the_mean_size": 2.9, "mean_absolute_difference_in_changes_between_members_as_percent_of_their_mean_size": 2.1}, "r²SCAN against HSE06": {"on_each_member's_sign": {"agree": 6, "disagree": 0}, "on_each_pair's_order": {"agree": 14, "disagree": 0, "too_close_to_tell": 1}, "mean_difference": -0.817, "mean_absolute_difference_as_percent_of_the_mean_size": 11.0, "mean_absolute_difference_in_changes_between_members_as_percent_of_their_mean_size": 3.7}}}]}